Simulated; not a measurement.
{"series": "Solutes and the host's own atoms diffusing along the Σ19 (116)[1-10] symmetric tilt boundary of Mo (bcc)", "what_changes": "the moving element", "about": "These values are gathered from the members' own records, and the series may have further members that aren't given here. A pair of members is compared in the methods that have both. The methods disagree on it if two put it in opposite orders, each by more than any stated margin, and it's otherwise too close to tell if one is within that margin. Signs are counted likewise. A percentage is null where the mean size is within the margin. Agreement between methods doesn't show that they're right.", "quantities": [{"quantity": "activation energy in the easiest direction, in eV", "methods_and_checks": [{"for": ["H", "B", "C", "N", "O", "F", "Mg", "Al", "Si", "P", "S", "Cl", "Ti", "Ni", "Cu", "Zn", "Nb", "Mo's own atoms", "Ru", "Sn", "Ta", "W", "Re"], "about": "r²SCAN forms and saddles in the DFT code, from a learned potential's search, with the other methods as single points on those structures, scaled to their own lattices. They're at 0 K, with one defect in a small periodic cell. Each activation energy counts from the lowest state in its own cell, so a boundary that binds the mover can have a higher one than the crystal and still carry more. H, B, C, N and O were made to travel only as interstitials. This sort missed its lab check, of activation energies in metals. Differences between guests in one metal were off by 0.41 eV, or 148% of their measured size. Differences between metals' self-diffusion were off by 0.50 eV, or 54% of their measured size. Most guests' measurements are of the triple product, which includes segregation, and were compared with the route's top over the guest in the perfect crystal. The median of three of our higher-energy boundaries stood for a polycrystal. Each was taken in its easiest direction, though a real polycrystal needs the harder ones too."}, {"for": ["Mn"], "about": "r²SCAN forms and saddles in the DFT code, from a learned potential's search, with the other methods as single points on those structures, scaled to their own lattices. They're at 0 K, with one defect in a small periodic cell. Each activation energy counts from the lowest state in its own cell, so a boundary that binds the mover can have a higher one than the crystal and still carry more. H, B, C, N and O were made to travel only as interstitials. This sort missed its lab check, of activation energies in metals. Differences between guests in one metal were off by 0.41 eV, or 148% of their measured size. Differences between metals' self-diffusion were off by 0.50 eV, or 54% of their measured size. Most guests' measurements are of the triple product, which includes segregation, and were compared with the route's top over the guest in the perfect crystal. The median of three of our higher-energy boundaries stood for a polycrystal. Each was taken in its easiest direction, though a real polycrystal needs the harder ones too."}], "members": [{"member": "H", "r²SCAN": 0.18, "PBEsol": 0.16, "RPBE": 0.15}, {"member": "B", "r²SCAN": 1.37, "PBEsol": 1.39, "RPBE": 1.29}, {"member": "C", "r²SCAN": 1.04, "PBEsol": 1.12, "RPBE": 0.95}, {"member": "N", "r²SCAN": 0.79, "PBEsol": 0.83, "RPBE": 0.75}, {"member": "O", "r²SCAN": 0.78, "PBEsol": 0.69, "RPBE": 0.69}, {"member": "F", "note": "For F in place of Mo, with one Mo vacancy, at the boundary: in this narrow cell it can travel through its periodic image, by a closed row of displaced atoms or by leaving a part of itself behind, which is no lone defect's route. Such forms, and the hops whose proposed paths do so, were set aside. ", "r²SCAN": 0.59, "PBEsol": 0.66, "RPBE": 0.63}, {"member": "Mg", "note": "For Mg in place of Mo, with one Mo vacancy, at the boundary: in this narrow cell it can travel through its periodic image, by a closed row of displaced atoms or by leaving a part of itself behind, which is no lone defect's route. Such forms, and the hops whose proposed paths do so, were set aside. ", "r²SCAN": 2.03, "PBEsol": 2.07, "RPBE": 2.02}, {"member": "Al", "note": "For Al in place of Mo, with one Mo vacancy, at the boundary: in this narrow cell it can travel through its periodic image, by a closed row of displaced atoms or by leaving a part of itself behind, which is no lone defect's route. Such forms, and the hops whose proposed paths do so, were set aside. ", "r²SCAN": 1.52, "PBEsol": 1.46, "RPBE": 1.39}, {"member": "Si", "note": "For Si in place of Mo, with one Mo vacancy, at the boundary: in this narrow cell it can travel through its periodic image, by a closed row of displaced atoms or by leaving a part of itself behind, which is no lone defect's route. Such forms, and the hops whose proposed paths do so, were set aside. ", "r²SCAN": 1.53, "PBEsol": 1.51, "RPBE": 1.39}, {"member": "P", "note": "For P in place of Mo, with one Mo vacancy, at the boundary: in this narrow cell it can travel through its periodic image, by a closed row of displaced atoms or by leaving a part of itself behind, which is no lone defect's route. Such forms, and the hops whose proposed paths do so, were set aside. ", "r²SCAN": 1.25, "PBEsol": 1.34, "RPBE": 1.16}, {"member": "S", "r²SCAN": 1.3, "PBEsol": 1.31, "RPBE": 1.21}, {"member": "Cl", "r²SCAN": 1.26, "PBEsol": 1.28, "RPBE": 1.18}, {"member": "Ti", "note": "For Ti in place of Mo, with one Mo vacancy, at the boundary: in this narrow cell it can travel through its periodic image, by a closed row of displaced atoms or by leaving a part of itself behind, which is no lone defect's route. Such forms, and the hops whose proposed paths do so, were set aside. ", "r²SCAN": 1.57, "PBEsol": 1.54, "RPBE": 1.59}, {"member": "Mn", "r²SCAN": 1.06, "PBEsol": 1.12, "RPBE": 1.06}, {"member": "Ni", "note": "For Ni in place of Mo, with one Mo vacancy, at the boundary: in this narrow cell it can travel through its periodic image, by a closed row of displaced atoms or by leaving a part of itself behind, which is no lone defect's route. Such forms, and the hops whose proposed paths do so, were set aside. ", "r²SCAN": 1.08, "PBEsol": 1.11, "RPBE": 1.0}, {"member": "Cu", "note": "For Cu in place of Mo, with one Mo vacancy, at the boundary: in this narrow cell it can travel through its periodic image, by a closed row of displaced atoms or by leaving a part of itself behind, which is no lone defect's route. Such forms, and the hops whose proposed paths do so, were set aside. ", "r²SCAN": 1.22, "PBEsol": 1.24, "RPBE": 1.12}, {"member": "Zn", "note": "For Zn in place of Mo, with one Mo vacancy, at the boundary: in this narrow cell it can travel through its periodic image, by a closed row of displaced atoms or by leaving a part of itself behind, which is no lone defect's route. Such forms, and the hops whose proposed paths do so, were set aside. ", "r²SCAN": 1.36, "PBEsol": 1.36, "RPBE": 1.24}, {"member": "Nb", "note": "For Nb in place of Mo, with one Mo vacancy, at the boundary: in this narrow cell it can travel through its periodic image, by a closed row of displaced atoms or by leaving a part of itself behind, which is no lone defect's route. Such forms, and the hops whose proposed paths do so, were set aside. For Nb in place of Mo, with one Mo vacancy, at the boundary: at its highest point in either direction the two sides have sheared by 0.5 Å, which one defect couldn't do to a wide boundary, so that barrier may depend on the cell's width. For Nb as an interstitial, or on a site beside an interstitial Mo atom, at the boundary: in this narrow cell it can travel through its periodic image, by a closed row of displaced atoms or by leaving a part of itself behind, which is no lone defect's route. Such forms, and the hops whose proposed paths do so, were set aside. ", "r²SCAN": 2.03, "PBEsol": 2.01, "RPBE": 1.94}, {"member": "Mo's own atoms", "note": "For the Mo interstitial, at the boundary: at its highest point along [1-10] the two sides have sheared by 0.4 Å, which one defect couldn't do to a wide boundary, so that barrier may depend on the cell's width.", "r²SCAN": 1.15, "PBEsol": 1.08, "RPBE": 1.09}, {"member": "Ru", "r²SCAN": 1.22, "PBEsol": 1.23, "RPBE": 1.21}, {"member": "Sn", "note": "For Sn in place of Mo, with one Mo vacancy, at the boundary: in this narrow cell it can travel through its periodic image, by a closed row of displaced atoms or by leaving a part of itself behind, which is no lone defect's route. Such forms, and the hops whose proposed paths do so, were set aside. For Sn in place of Mo, with one Mo vacancy, at the boundary: the host can rebuild around it into a structure that is 0.05 eV lower in r²SCAN, at the relaxations' settings. That was set aside, so its forms here are only metastable, and a route through rebuilt ones might have a lower top.", "r²SCAN": 1.81, "PBEsol": 1.81, "RPBE": 1.73}, {"member": "Ta", "note": "For Ta in place of Mo, with one Mo vacancy, at the boundary: in this narrow cell it can travel through its periodic image, by a closed row of displaced atoms or by leaving a part of itself behind, which is no lone defect's route. Such forms, and the hops whose proposed paths do so, were set aside. For Ta in place of Mo, with one Mo vacancy, at the boundary: at its highest point in either direction the two sides have sheared by 0.5 Å, which one defect couldn't do to a wide boundary, so that barrier may depend on the cell's width.", "r²SCAN": 2.09, "PBEsol": 2.03, "RPBE": 1.98}, {"member": "W", "r²SCAN": 1.55, "PBEsol": 1.55, "RPBE": 1.49}, {"member": "Re", "r²SCAN": 1.46, "PBEsol": 1.43, "RPBE": 1.38}], "agreement": {"margin": 0.05, "PBEsol against r²SCAN": {"on_each_member's_sign": {"agree": 24, "disagree": 0}, "on_each_pair's_order": {"agree": 245, "disagree": 0, "too_close_to_tell": 31}, "mean_difference": 0.00375, "mean_absolute_difference_as_percent_of_the_mean_size": 2.8, "mean_absolute_difference_in_changes_between_members_as_percent_of_their_mean_size": 10.7}, "RPBE against r²SCAN": {"on_each_member's_sign": {"agree": 24, "disagree": 0}, "on_each_pair's_order": {"agree": 247, "disagree": 0, "too_close_to_tell": 29}, "mean_difference": -0.0667, "mean_absolute_difference_as_percent_of_the_mean_size": 5.5, "mean_absolute_difference_in_changes_between_members_as_percent_of_their_mean_size": 10.3}}}, {"quantity": "segregation energy of the lowest state, in eV (negative where it's bound)", "methods_and_checks": [{"for": ["H", "B", "C", "N", "O", "F", "Mg", "Al", "Si", "P", "S", "Cl", "Ti", "Ni", "Cu", "Zn", "Nb", "Ru", "Sn", "Ta", "W", "Re"], "about": "r²SCAN forms and saddles in the DFT code, from a learned potential's search, with the other methods as single points on those structures, scaled to their own lattices. They're at 0 K, with one defect in a small periodic cell. Each activation energy counts from the lowest state in its own cell, so a boundary that binds the mover can have a higher one than the crystal and still carry more. H, B, C, N and O were made to travel only as interstitials. This sort missed its lab check, of activation energies in metals. Differences between guests in one metal were off by 0.41 eV, or 148% of their measured size. Differences between metals' self-diffusion were off by 0.50 eV, or 54% of their measured size. Most guests' measurements are of the triple product, which includes segregation, and were compared with the route's top over the guest in the perfect crystal. The median of three of our higher-energy boundaries stood for a polycrystal. Each was taken in its easiest direction, though a real polycrystal needs the harder ones too."}, {"for": ["Mn"], "about": "r²SCAN forms and saddles in the DFT code, from a learned potential's search, with the other methods as single points on those structures, scaled to their own lattices. They're at 0 K, with one defect in a small periodic cell. Each activation energy counts from the lowest state in its own cell, so a boundary that binds the mover can have a higher one than the crystal and still carry more. H, B, C, N and O were made to travel only as interstitials. This sort missed its lab check, of activation energies in metals. Differences between guests in one metal were off by 0.41 eV, or 148% of their measured size. Differences between metals' self-diffusion were off by 0.50 eV, or 54% of their measured size. Most guests' measurements are of the triple product, which includes segregation, and were compared with the route's top over the guest in the perfect crystal. The median of three of our higher-energy boundaries stood for a polycrystal. Each was taken in its easiest direction, though a real polycrystal needs the harder ones too."}], "members": [{"member": "H", "r²SCAN": -0.97, "PBEsol": -0.98, "RPBE": -0.9}, {"member": "B", "r²SCAN": -3.41, "PBEsol": -3.4, "RPBE": -3.1}, {"member": "C", "r²SCAN": -2.51, "PBEsol": -2.54, "RPBE": -2.24}, {"member": "N", "r²SCAN": -2.07, "PBEsol": -2.11, "RPBE": -1.88}, {"member": "O", "note": "For O as an interstitial, in the perfect crystal: its path is nearly flat, and in r²SCAN, PBEsol and RPBE the point that the search took for its top lies under its lowest form, so the energies count from that point, and the barrier is the size of their difference.", "r²SCAN": -2.73, "PBEsol": -2.64, "RPBE": -2.53}, {"member": "F", "note": "For F in place of Mo, with one Mo vacancy, at the boundary: in this narrow cell it can travel through its periodic image, by a closed row of displaced atoms or by leaving a part of itself behind, which is no lone defect's route. Such forms, and the hops whose proposed paths do so, were set aside. ", "r²SCAN": -3.15, "PBEsol": -3.07, "RPBE": -2.91}, {"member": "Mg", "note": "For Mg in place of Mo, with one Mo vacancy, at the boundary: in this narrow cell it can travel through its periodic image, by a closed row of displaced atoms or by leaving a part of itself behind, which is no lone defect's route. Such forms, and the hops whose proposed paths do so, were set aside. ", "r²SCAN": -0.98, "PBEsol": -0.96, "RPBE": -0.94}, {"member": "Al", "note": "For Al in place of Mo, with one Mo vacancy, at the boundary: in this narrow cell it can travel through its periodic image, by a closed row of displaced atoms or by leaving a part of itself behind, which is no lone defect's route. Such forms, and the hops whose proposed paths do so, were set aside. ", "r²SCAN": -0.67, "PBEsol": -0.59, "RPBE": -0.58}, {"member": "Si", "note": "For Si in place of Mo, with one Mo vacancy, at the boundary: in this narrow cell it can travel through its periodic image, by a closed row of displaced atoms or by leaving a part of itself behind, which is no lone defect's route. Such forms, and the hops whose proposed paths do so, were set aside. ", "r²SCAN": -1.62, "PBEsol": -1.51, "RPBE": -1.49}, {"member": "P", "note": "For P in place of Mo, with one Mo vacancy, at the boundary: in this narrow cell it can travel through its periodic image, by a closed row of displaced atoms or by leaving a part of itself behind, which is no lone defect's route. Such forms, and the hops whose proposed paths do so, were set aside. ", "r²SCAN": -2.51, "PBEsol": -2.38, "RPBE": -2.32}, {"member": "S", "r²SCAN": -3.32, "PBEsol": -3.0, "RPBE": -2.96}, {"member": "Cl", "r²SCAN": -3.2, "PBEsol": -2.92, "RPBE": -2.78}, {"member": "Ti", "note": "For Ti in place of Mo, with one Mo vacancy, at the boundary: in this narrow cell it can travel through its periodic image, by a closed row of displaced atoms or by leaving a part of itself behind, which is no lone defect's route. Such forms, and the hops whose proposed paths do so, were set aside. ", "r²SCAN": -0.1, "PBEsol": -0.09, "RPBE": -0.11}, {"member": "Mn", "r²SCAN": -0.77, "PBEsol": -1.38, "RPBE": -1.04}, {"member": "Ni", "note": "For Ni in place of Mo, with one Mo vacancy, at the boundary: in this narrow cell it can travel through its periodic image, by a closed row of displaced atoms or by leaving a part of itself behind, which is no lone defect's route. Such forms, and the hops whose proposed paths do so, were set aside. ", "r²SCAN": -1.76, "PBEsol": -1.71, "RPBE": -1.51}, {"member": "Cu", "note": "For Cu in place of Mo, with one Mo vacancy, at the boundary: in this narrow cell it can travel through its periodic image, by a closed row of displaced atoms or by leaving a part of itself behind, which is no lone defect's route. Such forms, and the hops whose proposed paths do so, were set aside. ", "r²SCAN": -1.38, "PBEsol": -1.33, "RPBE": -1.16}, {"member": "Zn", "note": "For Zn in place of Mo, with one Mo vacancy, at the boundary: in this narrow cell it can travel through its periodic image, by a closed row of displaced atoms or by leaving a part of itself behind, which is no lone defect's route. Such forms, and the hops whose proposed paths do so, were set aside. ", "r²SCAN": -1.02, "PBEsol": -0.96, "RPBE": -0.83}, {"member": "Nb", "note": "For Nb in place of Mo, with one Mo vacancy, at the boundary: in this narrow cell it can travel through its periodic image, by a closed row of displaced atoms or by leaving a part of itself behind, which is no lone defect's route. Such forms, and the hops whose proposed paths do so, were set aside. For Nb in place of Mo, with one Mo vacancy, at the boundary: at its highest point in either direction the two sides have sheared by 0.5 Å, which one defect couldn't do to a wide boundary, so that barrier may depend on the cell's width. For Nb as an interstitial, or on a site beside an interstitial Mo atom, at the boundary: in this narrow cell it can travel through its periodic image, by a closed row of displaced atoms or by leaving a part of itself behind, which is no lone defect's route. Such forms, and the hops whose proposed paths do so, were set aside. ", "r²SCAN": -0.4, "PBEsol": -0.4, "RPBE": -0.35}, {"member": "Ru", "r²SCAN": -1.25, "PBEsol": -1.23, "RPBE": -1.2}, {"member": "Sn", "note": "For Sn in place of Mo, with one Mo vacancy, at the boundary: in this narrow cell it can travel through its periodic image, by a closed row of displaced atoms or by leaving a part of itself behind, which is no lone defect's route. Such forms, and the hops whose proposed paths do so, were set aside. For Sn in place of Mo, with one Mo vacancy, at the boundary: the host can rebuild around it into a structure that is 0.05 eV lower in r²SCAN, at the relaxations' settings. That was set aside, so its forms here are only metastable, and a route through rebuilt ones might have a lower top.", "r²SCAN": -1.15, "PBEsol": -1.18, "RPBE": -1.16}, {"member": "Ta", "note": "For Ta in place of Mo, with one Mo vacancy, at the boundary: in this narrow cell it can travel through its periodic image, by a closed row of displaced atoms or by leaving a part of itself behind, which is no lone defect's route. Such forms, and the hops whose proposed paths do so, were set aside. For Ta in place of Mo, with one Mo vacancy, at the boundary: at its highest point in either direction the two sides have sheared by 0.5 Å, which one defect couldn't do to a wide boundary, so that barrier may depend on the cell's width.", "r²SCAN": -0.21, "PBEsol": -0.25, "RPBE": -0.2}, {"member": "W", "r²SCAN": 0.0, "PBEsol": 0.0, "RPBE": 0.0}, {"member": "Re", "r²SCAN": -0.51, "PBEsol": -0.48, "RPBE": -0.48}], "agreement": {"margin": 0.05, "PBEsol against r²SCAN": {"on_each_member's_sign": {"agree": 22, "disagree": 0, "too_close_to_tell": 1}, "on_each_pair's_order": {"agree": 240, "disagree": 6, "too_close_to_tell": 7}, "mean_difference": 0.0252, "mean_absolute_difference_as_percent_of_the_mean_size": 5.9, "mean_absolute_difference_in_changes_between_members_as_percent_of_their_mean_size": 11.3}, "RPBE against r²SCAN": {"on_each_member's_sign": {"agree": 22, "disagree": 0, "too_close_to_tell": 1}, "on_each_pair's_order": {"agree": 240, "disagree": 3, "too_close_to_tell": 10}, "mean_difference": 0.131, "mean_absolute_difference_as_percent_of_the_mean_size": 10.1, "mean_absolute_difference_in_changes_between_members_as_percent_of_their_mean_size": 13.3}}}, {"quantity": "activation energy in the easiest direction less the perfect crystal's, in eV", "methods_and_checks": [{"for": ["H", "B", "C", "N", "O", "F", "Mg", "Al", "Si", "P", "S", "Cl", "Ti", "Ni", "Cu", "Zn", "Nb", "Mo's own atoms", "Ru", "Sn", "Ta", "W", "Re"], "about": "r²SCAN forms and saddles in the DFT code, from a learned potential's search, with the other methods as single points on those structures, scaled to their own lattices. They're at 0 K, with one defect in a small periodic cell. Each activation energy counts from the lowest state in its own cell, so a boundary that binds the mover can have a higher one than the crystal and still carry more. H, B, C, N and O were made to travel only as interstitials. This sort missed its lab check, of activation energies in metals. Differences between guests in one metal were off by 0.41 eV, or 148% of their measured size. Differences between metals' self-diffusion were off by 0.50 eV, or 54% of their measured size. Most guests' measurements are of the triple product, which includes segregation, and were compared with the route's top over the guest in the perfect crystal. The median of three of our higher-energy boundaries stood for a polycrystal. Each was taken in its easiest direction, though a real polycrystal needs the harder ones too."}, {"for": ["Mn"], "about": "r²SCAN forms and saddles in the DFT code, from a learned potential's search, with the other methods as single points on those structures, scaled to their own lattices. They're at 0 K, with one defect in a small periodic cell. Each activation energy counts from the lowest state in its own cell, so a boundary that binds the mover can have a higher one than the crystal and still carry more. H, B, C, N and O were made to travel only as interstitials. This sort missed its lab check, of activation energies in metals. Differences between guests in one metal were off by 0.41 eV, or 148% of their measured size. Differences between metals' self-diffusion were off by 0.50 eV, or 54% of their measured size. Most guests' measurements are of the triple product, which includes segregation, and were compared with the route's top over the guest in the perfect crystal. The median of three of our higher-energy boundaries stood for a polycrystal. Each was taken in its easiest direction, though a real polycrystal needs the harder ones too."}], "members": [{"member": "H", "r²SCAN": 0.0, "PBEsol": 0.0, "RPBE": -0.01}, {"member": "B", "r²SCAN": 0.09, "PBEsol": 0.15, "RPBE": 0.09}, {"member": "C", "r²SCAN": -0.28, "PBEsol": -0.21, "RPBE": -0.29}, {"member": "N", "r²SCAN": 0.0, "PBEsol": 0.03, "RPBE": 0.06}, {"member": "O", "note": "For O as an interstitial, in the perfect crystal: its path is nearly flat, and in r²SCAN, PBEsol and RPBE the point that the search took for its top lies under its lowest form, so the energies count from that point, and the barrier is the size of their difference.", "r²SCAN": 0.75, "PBEsol": 0.62, "RPBE": 0.59}, {"member": "F", "note": "For F in place of Mo, with one Mo vacancy, at the boundary: in this narrow cell it can travel through its periodic image, by a closed row of displaced atoms or by leaving a part of itself behind, which is no lone defect's route. Such forms, and the hops whose proposed paths do so, were set aside. ", "r²SCAN": 0.03, "PBEsol": 0.01, "RPBE": -0.08}, {"member": "Mg", "note": "For Mg in place of Mo, with one Mo vacancy, at the boundary: in this narrow cell it can travel through its periodic image, by a closed row of displaced atoms or by leaving a part of itself behind, which is no lone defect's route. Such forms, and the hops whose proposed paths do so, were set aside. ", "r²SCAN": -2.28, "PBEsol": -2.08, "RPBE": -1.84}, {"member": "Al", "note": "For Al in place of Mo, with one Mo vacancy, at the boundary: in this narrow cell it can travel through its periodic image, by a closed row of displaced atoms or by leaving a part of itself behind, which is no lone defect's route. Such forms, and the hops whose proposed paths do so, were set aside. ", "r²SCAN": -2.93, "PBEsol": -2.81, "RPBE": -2.59}, {"member": "Si", "note": "For Si in place of Mo, with one Mo vacancy, at the boundary: in this narrow cell it can travel through its periodic image, by a closed row of displaced atoms or by leaving a part of itself behind, which is no lone defect's route. Such forms, and the hops whose proposed paths do so, were set aside. ", "r²SCAN": -2.71, "PBEsol": -2.56, "RPBE": -2.4}, {"member": "P", "note": "For P in place of Mo, with one Mo vacancy, at the boundary: in this narrow cell it can travel through its periodic image, by a closed row of displaced atoms or by leaving a part of itself behind, which is no lone defect's route. Such forms, and the hops whose proposed paths do so, were set aside. ", "r²SCAN": -2.79, "PBEsol": -2.56, "RPBE": -2.45}, {"member": "S", "r²SCAN": -1.59, "PBEsol": -1.8, "RPBE": -1.54}, {"member": "Cl", "r²SCAN": -1.81, "PBEsol": -1.88, "RPBE": -1.82}, {"member": "Ti", "note": "For Ti in place of Mo, with one Mo vacancy, at the boundary: in this narrow cell it can travel through its periodic image, by a closed row of displaced atoms or by leaving a part of itself behind, which is no lone defect's route. Such forms, and the hops whose proposed paths do so, were set aside. ", "r²SCAN": -2.99, "PBEsol": -2.84, "RPBE": -2.5}, {"member": "Mn", "r²SCAN": -3.3, "PBEsol": -2.9, "RPBE": -2.77}, {"member": "Ni", "note": "For Ni in place of Mo, with one Mo vacancy, at the boundary: in this narrow cell it can travel through its periodic image, by a closed row of displaced atoms or by leaving a part of itself behind, which is no lone defect's route. Such forms, and the hops whose proposed paths do so, were set aside. ", "r²SCAN": -2.97, "PBEsol": -2.75, "RPBE": -2.63}, {"member": "Cu", "note": "For Cu in place of Mo, with one Mo vacancy, at the boundary: in this narrow cell it can travel through its periodic image, by a closed row of displaced atoms or by leaving a part of itself behind, which is no lone defect's route. Such forms, and the hops whose proposed paths do so, were set aside. ", "r²SCAN": -3.02, "PBEsol": -2.81, "RPBE": -2.69}, {"member": "Zn", "note": "For Zn in place of Mo, with one Mo vacancy, at the boundary: in this narrow cell it can travel through its periodic image, by a closed row of displaced atoms or by leaving a part of itself behind, which is no lone defect's route. Such forms, and the hops whose proposed paths do so, were set aside. ", "r²SCAN": -3.0, "PBEsol": -2.82, "RPBE": -2.67}, {"member": "Nb", "note": "For Nb in place of Mo, with one Mo vacancy, at the boundary: in this narrow cell it can travel through its periodic image, by a closed row of displaced atoms or by leaving a part of itself behind, which is no lone defect's route. Such forms, and the hops whose proposed paths do so, were set aside. For Nb in place of Mo, with one Mo vacancy, at the boundary: at its highest point in either direction the two sides have sheared by 0.5 Å, which one defect couldn't do to a wide boundary, so that barrier may depend on the cell's width. For Nb as an interstitial, or on a site beside an interstitial Mo atom, at the boundary: in this narrow cell it can travel through its periodic image, by a closed row of displaced atoms or by leaving a part of itself behind, which is no lone defect's route. Such forms, and the hops whose proposed paths do so, were set aside. ", "r²SCAN": -2.41, "PBEsol": -2.25, "RPBE": -2.04}, {"member": "Mo's own atoms", "note": "For the Mo interstitial, at the boundary: at its highest point along [1-10] the two sides have sheared by 0.4 Å, which one defect couldn't do to a wide boundary, so that barrier may depend on the cell's width.", "r²SCAN": -3.26, "PBEsol": -3.14, "RPBE": -2.86}, {"member": "Ru", "r²SCAN": -2.7, "PBEsol": -2.52, "RPBE": -2.28}, {"member": "Sn", "note": "For Sn in place of Mo, with one Mo vacancy, at the boundary: in this narrow cell it can travel through its periodic image, by a closed row of displaced atoms or by leaving a part of itself behind, which is no lone defect's route. Such forms, and the hops whose proposed paths do so, were set aside. For Sn in place of Mo, with one Mo vacancy, at the boundary: the host can rebuild around it into a structure that is 0.05 eV lower in r²SCAN, at the relaxations' settings. That was set aside, so its forms here are only metastable, and a route through rebuilt ones might have a lower top.", "r²SCAN": -2.34, "PBEsol": -2.18, "RPBE": -1.98}, {"member": "Ta", "note": "For Ta in place of Mo, with one Mo vacancy, at the boundary: in this narrow cell it can travel through its periodic image, by a closed row of displaced atoms or by leaving a part of itself behind, which is no lone defect's route. Such forms, and the hops whose proposed paths do so, were set aside. For Ta in place of Mo, with one Mo vacancy, at the boundary: at its highest point in either direction the two sides have sheared by 0.5 Å, which one defect couldn't do to a wide boundary, so that barrier may depend on the cell's width.", "r²SCAN": -2.4, "PBEsol": -2.27, "RPBE": -2.04}, {"member": "W", "r²SCAN": -3.17, "PBEsol": -2.93, "RPBE": -2.72}, {"member": "Re", "r²SCAN": -3.11, "PBEsol": -2.88, "RPBE": -2.67}], "agreement": {"margin": 0.05, "PBEsol against r²SCAN": {"on_each_member's_sign": {"agree": 21, "disagree": 0, "too_close_to_tell": 3}, "on_each_pair's_order": {"agree": 254, "disagree": 0, "too_close_to_tell": 22}, "mean_difference": 0.117, "mean_absolute_difference_as_percent_of_the_mean_size": 7.4, "mean_absolute_difference_in_changes_between_members_as_percent_of_their_mean_size": 10.4}, "RPBE against r²SCAN": {"on_each_member's_sign": {"agree": 21, "disagree": 0, "too_close_to_tell": 3}, "on_each_pair's_order": {"agree": 251, "disagree": 1, "too_close_to_tell": 24}, "mean_difference": 0.253, "mean_absolute_difference_as_percent_of_the_mean_size": 13.3, "mean_absolute_difference_in_changes_between_members_as_percent_of_their_mean_size": 16.4}}}, {"quantity": "activation energy of that mover's dilute flux in the easiest direction less the perfect crystal's, in eV (with the segregation energy counted)", "methods_and_checks": [{"for": ["H", "B", "C", "N", "O", "F", "Mg", "Al", "Si", "P", "S", "Cl", "Ti", "Ni", "Cu", "Zn", "Nb", "Ru", "Sn", "Ta", "W", "Re"], "about": "r²SCAN forms and saddles in the DFT code, from a learned potential's search, with the other methods as single points on those structures, scaled to their own lattices. They're at 0 K, with one defect in a small periodic cell. Each activation energy counts from the lowest state in its own cell, so a boundary that binds the mover can have a higher one than the crystal and still carry more. H, B, C, N and O were made to travel only as interstitials. This sort missed its lab check, of activation energies in metals. Differences between guests in one metal were off by 0.41 eV, or 148% of their measured size. Differences between metals' self-diffusion were off by 0.50 eV, or 54% of their measured size. Most guests' measurements are of the triple product, which includes segregation, and were compared with the route's top over the guest in the perfect crystal. The median of three of our higher-energy boundaries stood for a polycrystal. Each was taken in its easiest direction, though a real polycrystal needs the harder ones too."}, {"for": ["Mn"], "about": "r²SCAN forms and saddles in the DFT code, from a learned potential's search, with the other methods as single points on those structures, scaled to their own lattices. They're at 0 K, with one defect in a small periodic cell. Each activation energy counts from the lowest state in its own cell, so a boundary that binds the mover can have a higher one than the crystal and still carry more. H, B, C, N and O were made to travel only as interstitials. This sort missed its lab check, of activation energies in metals. Differences between guests in one metal were off by 0.41 eV, or 148% of their measured size. Differences between metals' self-diffusion were off by 0.50 eV, or 54% of their measured size. Most guests' measurements are of the triple product, which includes segregation, and were compared with the route's top over the guest in the perfect crystal. The median of three of our higher-energy boundaries stood for a polycrystal. Each was taken in its easiest direction, though a real polycrystal needs the harder ones too."}], "members": [{"member": "H", "r²SCAN": -0.97, "PBEsol": -0.98, "RPBE": -0.91}, {"member": "B", "r²SCAN": -3.32, "PBEsol": -3.25, "RPBE": -3.01}, {"member": "C", "r²SCAN": -2.78, "PBEsol": -2.75, "RPBE": -2.54}, {"member": "N", "r²SCAN": -2.08, "PBEsol": -2.08, "RPBE": -1.82}, {"member": "O", "note": "For O as an interstitial, in the perfect crystal: its path is nearly flat, and in r²SCAN, PBEsol and RPBE the point that the search took for its top lies under its lowest form, so the energies count from that point, and the barrier is the size of their difference.", "r²SCAN": -1.98, "PBEsol": -2.02, "RPBE": -1.95}, {"member": "F", "note": "For F in place of Mo, with one Mo vacancy, at the boundary: in this narrow cell it can travel through its periodic image, by a closed row of displaced atoms or by leaving a part of itself behind, which is no lone defect's route. Such forms, and the hops whose proposed paths do so, were set aside. ", "r²SCAN": -3.12, "PBEsol": -3.07, "RPBE": -2.98}, {"member": "Mg", "note": "For Mg in place of Mo, with one Mo vacancy, at the boundary: in this narrow cell it can travel through its periodic image, by a closed row of displaced atoms or by leaving a part of itself behind, which is no lone defect's route. Such forms, and the hops whose proposed paths do so, were set aside. ", "r²SCAN": -3.27, "PBEsol": -3.04, "RPBE": -2.78}, {"member": "Al", "note": "For Al in place of Mo, with one Mo vacancy, at the boundary: in this narrow cell it can travel through its periodic image, by a closed row of displaced atoms or by leaving a part of itself behind, which is no lone defect's route. Such forms, and the hops whose proposed paths do so, were set aside. ", "r²SCAN": -3.6, "PBEsol": -3.4, "RPBE": -3.17}, {"member": "Si", "note": "For Si in place of Mo, with one Mo vacancy, at the boundary: in this narrow cell it can travel through its periodic image, by a closed row of displaced atoms or by leaving a part of itself behind, which is no lone defect's route. Such forms, and the hops whose proposed paths do so, were set aside. ", "r²SCAN": -4.33, "PBEsol": -4.08, "RPBE": -3.88}, {"member": "P", "note": "For P in place of Mo, with one Mo vacancy, at the boundary: in this narrow cell it can travel through its periodic image, by a closed row of displaced atoms or by leaving a part of itself behind, which is no lone defect's route. Such forms, and the hops whose proposed paths do so, were set aside. ", "r²SCAN": -5.3, "PBEsol": -4.94, "RPBE": -4.77}, {"member": "S", "r²SCAN": -4.91, "PBEsol": -4.81, "RPBE": -4.5}, {"member": "Cl", "r²SCAN": -5.01, "PBEsol": -4.8, "RPBE": -4.6}, {"member": "Ti", "note": "For Ti in place of Mo, with one Mo vacancy, at the boundary: in this narrow cell it can travel through its periodic image, by a closed row of displaced atoms or by leaving a part of itself behind, which is no lone defect's route. Such forms, and the hops whose proposed paths do so, were set aside. ", "r²SCAN": -3.1, "PBEsol": -2.93, "RPBE": -2.61}, {"member": "Mn", "r²SCAN": -4.07, "PBEsol": -4.27, "RPBE": -3.81}, {"member": "Ni", "note": "For Ni in place of Mo, with one Mo vacancy, at the boundary: in this narrow cell it can travel through its periodic image, by a closed row of displaced atoms or by leaving a part of itself behind, which is no lone defect's route. Such forms, and the hops whose proposed paths do so, were set aside. ", "r²SCAN": -4.72, "PBEsol": -4.47, "RPBE": -4.14}, {"member": "Cu", "note": "For Cu in place of Mo, with one Mo vacancy, at the boundary: in this narrow cell it can travel through its periodic image, by a closed row of displaced atoms or by leaving a part of itself behind, which is no lone defect's route. Such forms, and the hops whose proposed paths do so, were set aside. ", "r²SCAN": -4.4, "PBEsol": -4.15, "RPBE": -3.85}, {"member": "Zn", "note": "For Zn in place of Mo, with one Mo vacancy, at the boundary: in this narrow cell it can travel through its periodic image, by a closed row of displaced atoms or by leaving a part of itself behind, which is no lone defect's route. Such forms, and the hops whose proposed paths do so, were set aside. ", "r²SCAN": -4.02, "PBEsol": -3.78, "RPBE": -3.51}, {"member": "Nb", "note": "For Nb in place of Mo, with one Mo vacancy, at the boundary: in this narrow cell it can travel through its periodic image, by a closed row of displaced atoms or by leaving a part of itself behind, which is no lone defect's route. Such forms, and the hops whose proposed paths do so, were set aside. For Nb in place of Mo, with one Mo vacancy, at the boundary: at its highest point in either direction the two sides have sheared by 0.5 Å, which one defect couldn't do to a wide boundary, so that barrier may depend on the cell's width. For Nb as an interstitial, or on a site beside an interstitial Mo atom, at the boundary: in this narrow cell it can travel through its periodic image, by a closed row of displaced atoms or by leaving a part of itself behind, which is no lone defect's route. Such forms, and the hops whose proposed paths do so, were set aside. ", "r²SCAN": -2.81, "PBEsol": -2.65, "RPBE": -2.39}, {"member": "Ru", "r²SCAN": -3.95, "PBEsol": -3.75, "RPBE": -3.49}, {"member": "Sn", "note": "For Sn in place of Mo, with one Mo vacancy, at the boundary: in this narrow cell it can travel through its periodic image, by a closed row of displaced atoms or by leaving a part of itself behind, which is no lone defect's route. Such forms, and the hops whose proposed paths do so, were set aside. For Sn in place of Mo, with one Mo vacancy, at the boundary: the host can rebuild around it into a structure that is 0.05 eV lower in r²SCAN, at the relaxations' settings. That was set aside, so its forms here are only metastable, and a route through rebuilt ones might have a lower top.", "r²SCAN": -3.5, "PBEsol": -3.37, "RPBE": -3.14}, {"member": "Ta", "note": "For Ta in place of Mo, with one Mo vacancy, at the boundary: in this narrow cell it can travel through its periodic image, by a closed row of displaced atoms or by leaving a part of itself behind, which is no lone defect's route. Such forms, and the hops whose proposed paths do so, were set aside. For Ta in place of Mo, with one Mo vacancy, at the boundary: at its highest point in either direction the two sides have sheared by 0.5 Å, which one defect couldn't do to a wide boundary, so that barrier may depend on the cell's width.", "r²SCAN": -2.6, "PBEsol": -2.52, "RPBE": -2.24}, {"member": "W", "r²SCAN": -3.16, "PBEsol": -2.92, "RPBE": -2.72}, {"member": "Re", "r²SCAN": -3.62, "PBEsol": -3.36, "RPBE": -3.15}], "agreement": {"margin": 0.05, "PBEsol against r²SCAN": {"on_each_member's_sign": {"agree": 23, "disagree": 0}, "on_each_pair's_order": {"agree": 239, "disagree": 2, "too_close_to_tell": 12}, "mean_difference": 0.14, "mean_absolute_difference_as_percent_of_the_mean_size": 4.6, "mean_absolute_difference_in_changes_between_members_as_percent_of_their_mean_size": 11.9}, "RPBE against r²SCAN": {"on_each_member's_sign": {"agree": 23, "disagree": 0}, "on_each_pair's_order": {"agree": 239, "disagree": 2, "too_close_to_tell": 12}, "mean_difference": 0.377, "mean_absolute_difference_as_percent_of_the_mean_size": 10.7, "mean_absolute_difference_in_changes_between_members_as_percent_of_their_mean_size": 13.9}}}]}